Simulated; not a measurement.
{"property": "structure and energy of a dislocation's core", "host": "InP", "host_structure": "zinc-blende", "dislocation": "perfect 60° dislocation", "burgers_vector": "1/2⟨110⟩, 4.18 Å long", "line": "⟨110⟩", "glide_plane": "{111}", "form": "glide set, with a 5/7 ring and a single period (rings as seen along the line)", "series": "The perfect 60° dislocation by host and by form, and the dislocations of InP.", "cell": "A periodic cell of 288 atoms, 8.4 Å long along the line, has two straight dislocations of opposite sign. Each lies 20 Å from the nearest other, and the cell was strained to cancel its mean stress, except along the line. They were begun undissociated, and the cell is too small for widely split partials. The two cores are chemically unlike, and can carry opposite charges, which shifts each one's electrostatic potential.", "method": "Plane-wave PAW DFT, at 0 K, with no vibrations or spin–orbit coupling. Every run has a cutoff of 330 eV (the middle of its fade, and below the program's default for many elements) and Gaussian smearing of 0.01 eV. r²SCAN relaxed the structures, at its own lattice. The values in HSE06 and a dielectric-dependent r²SCAN hybrid (10.3% exact exchange, which is 1/ε∞ in r²SCAN) are single points on those. Each supercell's energy follows the DFT code's search for lower electronic states, magnetic ones included. Forces are under 0.005 eV/Å on a 1×1×2 k-mesh that is shifted by a quarter step. The final energies and bands are on Γ-centred meshes, of 1×1×6 in r²SCAN, and 1×1×4 in HSE06 and the dielectric-dependent r²SCAN hybrid.", "search": "Classical potentials, fitted to other crystals of this sort or to this one, relaxed 9527 starts from elasticity, some after heating. DFT relaxed 4 of their low or well-known forms. The learned potential PET-MAD then relaxed 320 random leaps from the lowest, and DFT relaxed 2 of its other forms. Only neutral, stoichiometric cells of this period were tried.", "definition": "Energies are for each Å of one dislocation, as the mean of the two. The excess is over the same atoms in the perfect crystal, and depends on this cell. The core's energy is that less the array's anisotropic elastic energy, such that a lone dipole of width d along x has 2 E_core + 2 K ln(d/b). So it depends on the choice of b as the core's radius. The excess volume is the cell's over the crystal's for the same atoms, at the crystal's length along the line. Forms are compared by the core's energy, with r²SCAN's elastic energies in every method.", "known_errors": "This kind of calculation missed its check against measurements. Only 4 of 11 HSE06 level depths were within a factor of 1.5 (median error 61%), and those of partials in CdTe, ZnSe and GaN, which charge each other in these cells, were 680–850% too deep. r²SCAN matched 9 of 11 imaged forms, no better than guessing, missing AlN's edge and GaN's mixed core. Two spacings in CdTe were 1% and 11% too wide. Energies and bond lengths are unchecked. For the lowest forms of 12 partials and Lomer dislocations, a cell with 1.8 times the atoms changed the core's energy by 0.005 eV/Å (2%) on average, and the array's HSE06 gap by 0.05 eV (5%). Split and metallic cores can change several times as much. In 19 random cases, twice as many leaps from another seed found a lower form twice, by up to 0.015 eV/Å (4%), and once missed the first search's, by 0.07 eV/Å (12%). In 58 tests of r²SCAN, PBEsol and RPBE on small cells, these settings gave forces within 0.5% of those at 600 eV with the default cores.", "excess_energy_eV_per_ang": {"r²SCAN": 0.818, "HSE06": 0.841, "dielectric-dependent r²SCAN hybrid": 0.848}, "agreement": "They span 0.030 eV/Å, or 4% of their mean size.", "in_r²SCAN": {"core_energy_eV_per_ang": 0.274, "elastic_energy_eV_per_ang": 0.544, "prefactor_K_eV_per_ang": 0.384, "excess_volume_ang3_per_ang": 0.1, "crystal": {"lattice_ang": {"a": 5.907}, "stiffness_GPa": {"C11": 98, "C12": 53, "C44": 46}}}, "forms": {"energy_over_r²SCAN's_lowest_form_eV_per_ang": {"glide set, with a 5/7 ring and a single period (rings as seen along the line)": {"r²SCAN": 0.0, "HSE06": 0.0, "dielectric-dependent r²SCAN hybrid": 0.0}, "In core: glide set, with a 5/7 ring and a single period; P core: another bonding, which relaxed from the start 'glide set, with a 5/7 ring and its core atoms paired along the line' (rings as seen along the line)": {"r²SCAN": 0.018, "HSE06": 0.015, "dielectric-dependent r²SCAN hybrid": 0.019}, "first core: shuffle set, reconstructed, split or spread over 7 Å; second core: another bonding, which relaxed from the start 'shuffle set, reconstructed', split or spread over 7 Å": {"r²SCAN": 0.129, "HSE06": 0.142, "dielectric-dependent r²SCAN hybrid": 0.141}}, "agreement": "No method puts another form more than 0.005 eV/Å below r²SCAN's lowest.", "starts_that_gave_no_form_of_their_own": {"shuffle set, with a fivefold column": "The two dislocations glided towards each other."}}, "Kohn_Sham_levels": {"about": "In eV above the perfect crystal's valence edge, as the potential at the atoms farthest from the cores places it, and at the mesh's k-points. They include the shifts from the array's strain. Where has_gap is false, bands overlap or are partly filled. bands has up to four filled and four empty ones that reach into the gap (in a magnetic cell each is one spin's), each as its lowest and highest level, its filling, and at its end nearest mid-gap its shares within 2.3 bonds of the In core and the P core (where an even spread gives 0.12).", "r²SCAN": {"crystal's_gap": 1.03, "highest_filled_level": 0.22, "lowest_empty_level": 0.89, "has_gap": true}, "HSE06": {"crystal's_gap": 1.36, "highest_filled_level": 0.24, "lowest_empty_level": 1.2, "has_gap": true, "bands": [[0.09, 0.12, 1.0, 0.08, 0.13], [0.11, 0.24, 1.0, 0.01, 0.76], [1.2, 2.06, 0.0, 0.23, 0.12]]}, "dielectric-dependent r²SCAN hybrid": {"crystal's_gap": 1.5, "highest_filled_level": 0.24, "lowest_empty_level": 1.33, "has_gap": true}}, "structure_in_r²SCAN": {"about": "z is along the line, and y normal to {111}. The atoms nearest to a core are given as element, x, y and z in Å from its middle, and Löwdin charge in e (less the cell's mean). Atoms count as bonded within 1.2 times the crystal's bond, and like ones that share no unlike neighbour within 1.22 times their covalent radii's sum and 1.4 bonds (1.5 if both lack a neighbour). A core is named after the element of most of its oddly bonded atoms.", "cell_ang": [[19.68, -20.53, -0.96], [23.59, 20.53, 0.43], [0.0, 0.0, 8.35]], "In core": {"period_ang": 4.18, "in_8.35_ang_of_line": {"rings_of_3_4_5_or_7_atoms": {"5": 2, "7": 6}, "atoms_without_their_four_usual_neighbours": {"In bonded to 1 In and 2 P": 2, "In bonded to 1 In and 3 P": 2}}, "shortest_and_longest_bonds_ang": {"In–P": [2.48, 2.73], "In–In": [2.75, 2.75]}, "least_and_greatest_bond_angle_deg": [92, 144], "least_and_greatest_Voronoi_volume_percent_over_the_crystal's": [-5.5, 22.7], "electron's_potential_energy_around_it_over_the_far_atoms'_eV": -0.06, "atoms": ["In -0.03 1.11 2.55 0.24", "In -0.04 1.11 6.73 0.24", "P -2.14 -0.17 6.42 -0.31", "P -2.14 -0.17 2.25 -0.31", "In 2.59 0.93 3.36 0.15", "In 2.59 0.93 7.54 0.15", "In -1.34 -2.65 6.83 0.32", "In -1.34 -2.65 2.65 0.32", "P 0.12 -3.32 4.80 -0.31", "P 0.12 -3.32 0.63 -0.31", "P -0.36 3.43 5.78 -0.33", "P -0.36 3.43 1.60 -0.33", "In -3.38 0.75 4.30 0.31", "In -3.38 0.75 0.12 0.31", "P 3.54 -0.17 5.41 -0.30", "P 3.54 -0.17 1.23 -0.30", "In 2.75 -2.64 5.12 0.32", "In 2.75 -2.64 0.94 0.32", "In -1.54 4.30 3.70 0.30", "In -1.54 4.30 7.88 0.30", "P 3.10 3.41 3.54 -0.31", "P 3.10 3.41 7.72 -0.31", "In 1.99 4.32 5.65 0.30", "In 1.99 4.32 1.48 0.30"]}, "P core": {"period_ang": 4.18, "in_8.35_ang_of_line": {"rings_of_3_4_5_or_7_atoms": {"5": 2, "7": 6}, "atoms_without_their_four_usual_neighbours": {"P bonded to 2 In and 1 P": 2, "P bonded to 3 In and 1 P": 2}}, "shortest_and_longest_bonds_ang": {"In–P": [2.49, 2.72], "P–P": [2.21, 2.21]}, "least_and_greatest_bond_angle_deg": [83, 136], "least_and_greatest_Voronoi_volume_percent_over_the_crystal's": [-9.4, 8.2], "electron's_potential_energy_around_it_over_the_far_atoms'_eV": 0.09, "atoms": ["P -0.95 -0.05 7.46 -0.12", "P -0.95 -0.05 3.28 -0.12", "P 0.95 0.05 0.24 -0.21", "P 0.95 0.05 4.42 -0.21", "In -1.90 1.07 5.34 0.31", "In -1.90 1.07 1.16 0.31", "In 1.59 -2.40 4.63 0.30", "In 1.59 -2.40 0.46 0.30", "In -1.70 -2.49 7.10 0.29", "In -1.70 -2.49 2.92 0.29", "In 3.09 0.94 7.61 0.30", "In 3.09 0.94 3.43 0.30", "P -0.67 -3.44 4.98 -0.31", "P -0.67 -3.45 0.80 -0.31", "P -1.26 3.58 5.37 -0.30", "P -1.26 3.58 1.19 -0.30", "P 2.75 -3.28 2.52 -0.31", "P 2.75 -3.28 6.70 -0.31", "P 2.67 3.52 3.39 -0.31", "P 2.67 3.52 7.56 -0.31", "P -4.43 0.23 5.32 -0.32", "P -4.43 0.23 1.14 -0.32", "P 4.45 0.12 5.64 -0.33", "P 4.45 0.12 1.47 -0.33", "In 1.33 4.29 1.28 0.33", "In 1.33 4.29 5.45 0.33"]}}, "run_times": ["r²SCAN relaxations of a clean dipole's atoms and cell, in the DFT code, 5 runs (288 atoms): 37 to 59 s each on one H200.", "r²SCAN single point of a clean dipole, with a search for lower electronic states, in the DFT code (288 atoms): 32 s on one H200.", "HSE06 single point of a clean dipole, with a search for lower electronic states, in the DFT code (288 atoms): 45 s on one H200.", "dielectric-dependent r²SCAN hybrid single point of a clean dipole, with a search for lower electronic states, in the DFT code (288 atoms): 54 s on one H200.", "a search for other forms of the cores, with the learned potential PET-MAD, 2 runs (288 atoms): 582 to 706 s each on 16 vCPUs (AMD EPYC).", "r²SCAN single point of the perfect supercell, with a search for lower electronic states, in the DFT code (288 atoms): 24 s on one H200.", "HSE06 single point of the perfect supercell, with a search for lower electronic states, in the DFT code (288 atoms): 36 s on one H200.", "dielectric-dependent r²SCAN hybrid single point of the perfect supercell, with a search for lower electronic states, in the DFT code (288 atoms): 47 s on one H200."]}